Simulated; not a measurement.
{"series": "Pairs of In on a site of Hf with a defect on a site of O in monoclinic HfO2, at the charge -1", "what_changes": "the partner", "about": "These values are gathered from the members' own records, and the series may have further members that aren't given here. A pair of members is compared in the methods that have both. The methods disagree on it if two put it in opposite orders, each by more than any stated margin, and it's otherwise too close to tell if one is within that margin. Signs are counted likewise. A percentage is null where the mean size is within the margin. Agreement between methods doesn't show that they're right.", "quantities": [{"quantity": "the relaxation volume with the Fermi level tied to the valence band's edge, in Å³", "methods_and_checks": ["Plane-wave PAW DFT, from supercells' stresses, with each method on its own lattice. Against measurements, and as a share of their mean size, HSE06 missed the volumes of 12 dopants in Si, Ge, GaAs and diamond by 20% on average, the pressure shifts of 16 levels in Si, Ge, GaAs and InP by 19%, and the traceless dipoles of 6 defects in Si and diamond by 26%, with every clear sign right. Most of those levels' shifts are largely the band's own. No other host was checked, and so no oxide or nitride."], "members": [{"member": "S on a site of O", "HSE06": 9.1, "DD-r²SCAN": 8.7, "r²SCAN": 9.2}, {"member": "a vacancy of O", "HSE06": 1.1, "DD-r²SCAN": 1.3, "r²SCAN": 1.3, "HSEsol": 1.7}], "agreement": {"margin": 0.7, "all methods": {"on_each_member's_sign": {"agree": 2, "disagree": 0}, "on_each_pair's_order": {"agree": 1, "disagree": 0}}, "DD-r²SCAN against HSE06": {"on_each_member's_sign": {"agree": 2, "disagree": 0}, "on_each_pair's_order": {"agree": 1, "disagree": 0}, "mean_difference": -0.1, "mean_absolute_difference_as_percent_of_the_mean_size": 5.9, "mean_absolute_difference_in_changes_between_members_as_percent_of_their_mean_size": 7.5}, "r²SCAN against HSE06": {"on_each_member's_sign": {"agree": 2, "disagree": 0}, "on_each_pair's_order": {"agree": 1, "disagree": 0}, "mean_difference": 0.15, "mean_absolute_difference_as_percent_of_the_mean_size": 2.9, "mean_absolute_difference_in_changes_between_members_as_percent_of_their_mean_size": 1.3}}}]}